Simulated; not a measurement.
{"subject": "Diffusion of In along the Σ5 (210)[001] symmetric tilt boundary of Ir (fcc)", "series": ["Solutes and the host's own atoms diffusing along the Σ5 (210)[001] symmetric tilt boundary of Ir (fcc), in which the moving element changes", "Diffusion of In along grain boundaries of Ir (fcc), in which the boundary changes", "Diffusion of In along the Σ5 (210)[001] symmetric tilt boundary of metals, in which the host changes"], "method": "Plane-wave PAW r²SCAN, at a cutoff of 570 eV, with no spin–orbit coupling, zero-point energy, tunnelling or entropy. The periodic cell has 150 sites and one defect, 8.6 Å from its images. Its size is fixed, as are the atoms at its second boundary, 13.3 Å away. The perfect crystal's cell has 108 sites, and meshes that are about as dense. A learned potential proposed the defect's forms and the hops between them, some of several atoms at once, within about 4.5 Å of the boundary. An optimiser of ours then relaxed on r²SCAN's forces the forms that might be lowest, and the forms and saddles of the lowest routes, aiming at 0.03 eV/Å, on 5 k-points and with a Gaussian smearing of 0.25 eV. Those runs had no spin. It passed by those of the host's hops that the potential, corrected by the case's DFT results, put about 0.3 eV or more under their route's top. Hops in which atoms pass from site to site in a ring round the cell were left out. Each relaxed hop was traced from end to end, in steps that move no atom by more than about 1 Å, so a short one may have no points but its ends and its top. No frequencies were calculated. Each energy is a single point on 25 k-points, with a search for lower electronic states, extrapolated from a smearing of 0.15 eV. There the program solves a few k-points and interpolates to the rest, and the search's trials take a coarser mesh. The other methods are such single points on r²SCAN's deciding structures, on 25 k-points, scaled to their own volume of Ir: PBEsol (330 eV, lengths × 0.9959) and RPBE (330 eV, lengths × 1.011). Lengths, charges and moments are r²SCAN's. A route is a chain of hops that carries In on without end, at least partly along the named direction, and its migration barrier is its highest point over that defect's lowest form. A guest and its vacancy or extra atom travel together, within about half the cell's width, so routes on which they part are left out. Each activation energy counts from the lowest state in its own cell, so where the boundary binds the mover it can have a higher one than the crystal and still carry more. An activation energy adds the cost of forming that defect from the lowest state of In in the same cell, with the host's atoms taken from or given to the perfect crystal.", "known_errors": "In random cases without a gap, a second search, twice as hard and on another potential, changed the easiest direction's value by 0.03 eV on average (2% of the mean value), and by over 0.1 eV in 4 of 32, and the other direction's by 0.02 eV on average (1% of the mean value), and by over 0.1 eV in 3 of 32. In tests, mostly of metals' grain boundaries, a new search in a cell of about twice the area changed the easiest direction's value by 0.15 eV on average (8% of the mean value), and by over 0.1 eV in 7 of 12, and the other direction's by 0.13 eV on average (6% of the mean value), and by over 0.1 eV in 3 of 11. One ordered boundary or interface at 0 K isn't a real one, which is more disordered and has many routes.", "lab_check": "This sort missed its lab check, of activation energies in metals. Differences between guests in one metal were off by 0.41 eV, or 148% of their measured size. Differences between metals' self-diffusion were off by 0.50 eV, or 54% of their measured size. Most guests' measurements are of the triple product, which includes segregation, and were compared with the route's top over the guest in the perfect crystal. The median of three of our higher-energy boundaries stood for a polycrystal. Each was taken in its easiest direction, though a real polycrystal needs the harder ones too.", "clean_boundary": {"method": "r²SCAN", "crystal": "fcc", "sigma": 5, "disorientation_deg": 36.87, "energy_J_m2": 1.634, "excess_volume_A": 0.4, "work_of_separation_J_m2": 5.07, "roomiest_hole_radius_A": 2.25, "roomiest_hole_radius_in_the_bulk_A": 1.92, "repeat_in_coincidence_cells": 1, "found_by": "A search of 5,099 trials on interatomic potentials, ranked by the learned PET-MAD, varied the grains' slide, the boundary's number of atoms and its repeat, at the crystal's composition. r²SCAN relaxed the lowest candidates, and this is the lowest of those that ended soundly, or the simplest that ties with it."}, "in_the_perfect_crystal": [{"defect": "In on a site", "searched": {"PET-MAD": {"starts": 5, "forms": 1}, "r²SCAN": {"forms": 1}}, "forms": [{"form": "A", "In": {"neighbours_A": {"Ir": [2.77, 2.77, 2.77, 2.77, 2.77, 2.77, 2.77, 2.77, 2.77, 2.77, 2.77, 2.77]}, "next_atom_beyond_those_A": 3.83, "Voronoi_volume_A3": 15.0, "from_the_nearest_Ir_site_A": 0.0, "Bader_charge_e": 1.04}, "over_the_lowest_form_eV": {"r²SCAN": 0.0}}], "lowest_form_over_the_lowest_state_of_In_here_eV": {"r²SCAN": 0.0, "PBEsol": 0.0, "RPBE": 0.0}}, {"defect": "In in place of Ir, with one Ir vacancy", "searched": {"PET-MAD": {"starts": 20, "forms": 4, "paths": 8}, "r²SCAN": {"forms": 2, "paths": 2}}, "forms": [{"form": "A", "In": {"neighbours_A": {"Ir": [2.7, 2.7, 2.7, 2.7, 2.76, 2.76, 2.85, 2.85, 2.85, 2.85, 2.93]}, "next_atom_beyond_those_A": 3.66, "Voronoi_volume_A3": 16.6, "from_the_nearest_Ir_site_A": 0.2, "Bader_charge_e": 1.0}, "emptiest_Ir_site_before_it_was_emptied": {"neighbours_A": {"Ir": [2.72, 2.72, 2.72, 2.72, 2.72, 2.72, 2.72, 2.72, 2.72, 2.72, 2.72, 2.72]}, "next_atom_beyond_those_A": 3.84, "Voronoi_volume_A3": 14.2}, "nearest_atom_to_that_site_now_A": 2.52, "In_to_that_A": 2.52, "over_the_lowest_form_eV": {"r²SCAN": 0.0}}, {"form": "B", "In": {"neighbours_A": {"Ir": [2.76, 2.76, 2.76, 2.76, 2.76, 2.77, 2.77, 2.77, 2.77, 2.78, 2.78, 2.79]}, "next_atom_beyond_those_A": 3.83, "Voronoi_volume_A3": 15.0, "from_the_nearest_Ir_site_A": 0.01, "Bader_charge_e": 1.03}, "emptiest_Ir_site_before_it_was_emptied": {"neighbours_A": {"Ir": [2.72, 2.72, 2.72, 2.72, 2.72, 2.72, 2.72, 2.72, 2.72, 2.72, 2.72, 2.72]}, "next_atom_beyond_those_A": 3.84, "Voronoi_volume_A3": 14.2}, "nearest_atom_to_that_site_now_A": 2.64, "In_to_that_A": 4.7, "over_the_lowest_form_eV": {"r²SCAN": 0.36}}], "lowest_form_over_the_lowest_state_of_In_here_eV": {"r²SCAN": 1.32, "PBEsol": 1.52, "RPBE": 1.21}, "main_hops": [{"hop": 1, "between_forms": ["A", "A"], "atoms_that_move_A": [["In", 2.31]], "In_at_the_top": {"neighbours_A": {"Ir": [2.52, 2.52, 2.52, 2.52]}, "next_atom_beyond_those_A": 3.02, "Voronoi_volume_A3": 18.5, "Bader_charge_e": 0.99}, "top_over_its_two_ends_eV": {"r²SCAN": [0.8, 0.8]}, "top_over_the_lowest_form_eV": {"r²SCAN": 0.8}}, {"hop": 2, "between_forms": ["A", "B"], "atoms_that_move_A": [["Ir", 2.6]], "Ir_at_the_top": {"neighbours_A": {"Ir": [2.49, 2.49, 2.49, 2.5]}, "next_atom_beyond_those_A": 2.9, "Voronoi_volume_A3": 17.8, "Bader_charge_e": 0.06}, "top_over_its_two_ends_eV": {"r²SCAN": [2.62, 2.27]}, "top_over_the_lowest_form_eV": {"r²SCAN": 2.62}}], "lowest_route_in_any_direction": {"hops_in_a_repeat": 7, "repeat_A": 2.72, "highest_hop": 2, "migration_barrier_eV": {"r²SCAN": 2.62, "PBEsol": 2.76, "RPBE": 2.46}}}, {"defect": "In as an interstitial, or on a site beside an interstitial Ir atom", "not_calculated": "The learned potential put this defect's forms, and any routes that it found, over 1 eV above another's."}], "at_the_boundary": [{"defect": "In on a site", "searched": {"PET-MAD": {"starts": 26, "forms": 10}, "r²SCAN": {"forms": 1}}, "forms": [{"form": "A", "In": {"height_A": 0.03, "neighbours_A": {"Ir": [2.85, 2.86, 2.88, 2.88, 2.88, 2.88, 2.9, 2.9, 2.91, 2.91, 2.95, 2.95]}, "next_atom_beyond_those_A": 3.84, "Voronoi_volume_A3": 17.8, "from_the_nearest_Ir_site_A": 0.01, "Bader_charge_e": 1.0}, "over_the_lowest_form_eV": {"r²SCAN": 0.0}}], "lowest_form_over_the_lowest_state_of_In_here_eV": {"r²SCAN": 0.0, "PBEsol": 0.0, "RPBE": 0.0}}, {"defect": "In in place of Ir, with one Ir vacancy", "searched": {"PET-MAD": {"starts": 224, "forms": 233, "paths": 1325}, "r²SCAN": {"forms": 29, "paths": 16, "further_tops_looked_at": 28}}, "forms": [{"form": "A", "In": {"height_A": 0.08, "neighbours_A": {"Ir": [2.69, 2.74, 2.74]}, "next_atom_beyond_those_A": 3.16, "Voronoi_volume_A3": 21.0, "from_the_nearest_Ir_site_A": 1.15, "Bader_charge_e": 1.01}, "emptiest_Ir_site_before_it_was_emptied": {"height_A": 1.17, "neighbours_A": {"Ir": [2.41, 2.62, 2.62, 2.62, 2.64, 2.69, 2.69, 2.83, 2.85, 2.85]}, "next_atom_beyond_those_A": 3.68, "Voronoi_volume_A3": 14.9}, "nearest_atom_to_that_site_now_A": 1.26, "In_to_that_A": 1.26, "over_the_lowest_form_eV": {"r²SCAN": 0.0}}, {"form": "B", "In": {"height_A": 0.07, "neighbours_A": {"Ir": [2.81, 2.81, 2.86, 2.86, 2.87, 2.87, 2.91, 2.95, 2.98, 3.03, 3.05]}, "next_atom_beyond_those_A": 3.78, "Voronoi_volume_A3": 19.7, "from_the_nearest_Ir_site_A": 0.15, "Bader_charge_e": 0.97}, "emptiest_Ir_site_before_it_was_emptied": {"height_A": 1.84, "neighbours_A": {"Ir": [2.62, 2.69, 2.69, 2.74, 2.74, 2.74, 2.75, 2.77, 2.77, 2.8, 2.8]}, "next_atom_beyond_those_A": 3.74, "Voronoi_volume_A3": 15.5}, "nearest_atom_to_that_site_now_A": 2.64, "In_to_that_A": 2.65, "over_the_lowest_form_eV": {"r²SCAN": 1.04}}, {"form": "C", "In": {"height_A": 0.86, "neighbours_A": {"Ir": [2.61, 2.67, 2.73, 2.85, 2.91, 3.02, 3.13, 3.25, 3.29, 3.29]}, "next_atom_beyond_those_A": 3.36, "Voronoi_volume_A3": 20.7, "from_the_nearest_Ir_site_A": 1.06, "Bader_charge_e": 1.0}, "emptiest_Ir_site_before_it_was_emptied": {"height_A": 0.02, "neighbours_A": {"Ir": [2.8, 2.8, 2.8, 2.8, 2.81, 2.83, 2.85, 2.85, 2.87, 2.87, 2.92, 2.94]}, "next_atom_beyond_those_A": 3.84, "Voronoi_volume_A3": 16.9}, "nearest_atom_to_that_site_now_A": 1.9, "In_to_that_A": 1.9, "over_the_lowest_form_eV": {"r²SCAN": 1.23}}, {"form": "D", "In": {"height_A": 1.46, "neighbours_A": {"Ir": [2.72, 2.73, 2.74, 2.75, 2.75, 2.83, 2.88, 2.92, 2.94, 3.03, 3.11, 3.36]}, "next_atom_beyond_those_A": 3.7, "Voronoi_volume_A3": 17.1, "from_the_nearest_Ir_site_A": 0.38, "Bader_charge_e": 0.99}, "emptiest_Ir_site_before_it_was_emptied": {"height_A": 1.23, "neighbours_A": {"Ir": [2.41, 2.62, 2.62, 2.63, 2.64, 2.69, 2.69, 2.81, 2.87, 2.87]}, "next_atom_beyond_those_A": 3.68, "Voronoi_volume_A3": 15.0}, "nearest_atom_to_that_site_now_A": 2.16, "In_to_that_A": 3.71, "over_the_lowest_form_eV": {"r²SCAN": 1.36}}, {"form": "E", "In": {"height_A": 1.22, "neighbours_A": {"Ir": [2.47, 2.66, 2.68, 2.69, 2.73, 2.74, 2.79, 2.79, 2.97, 3.0]}, "next_atom_beyond_those_A": 3.7, "Voronoi_volume_A3": 16.1, "from_the_nearest_Ir_site_A": 0.11, "Bader_charge_e": 0.93}, "emptiest_Ir_site_before_it_was_emptied": {"height_A": 1.17, "neighbours_A": {"Ir": [2.41, 2.62, 2.62, 2.62, 2.64, 2.69, 2.69, 2.83, 2.85, 2.85]}, "next_atom_beyond_those_A": 3.68, "Voronoi_volume_A3": 14.9}, "nearest_atom_to_that_site_now_A": 2.21, "In_to_that_A": 4.54, "over_the_lowest_form_eV": {"r²SCAN": 1.62}}, {"form": "F", "In": {"height_A": 1.43, "neighbours_A": {"Ir": [2.7, 2.7, 2.75, 2.75, 2.76, 2.87, 2.87, 2.92, 3.05, 3.05, 3.12]}, "next_atom_beyond_those_A": 3.52, "Voronoi_volume_A3": 17.8, "from_the_nearest_Ir_site_A": 0.41, "Bader_charge_e": 1.0}, "emptiest_Ir_site_before_it_was_emptied": {"height_A": 1.9, "neighbours_A": {"Ir": [2.63, 2.69, 2.69, 2.73, 2.74, 2.74, 2.75, 2.77, 2.77, 2.8, 2.8]}, "next_atom_beyond_those_A": 3.74, "Voronoi_volume_A3": 15.5}, "nearest_atom_to_that_site_now_A": 2.38, "In_to_that_A": 3.33, "over_the_lowest_form_eV": {"r²SCAN": 1.83}}, {"form": "G", "In": {"height_A": 1.18, "neighbours_A": {"Ir": [2.48, 2.69, 2.72, 2.72, 2.73, 2.74, 2.81, 2.82, 3.01, 3.02]}, "next_atom_beyond_those_A": 3.69, "Voronoi_volume_A3": 16.6, "from_the_nearest_Ir_site_A": 0.16, "Bader_charge_e": 0.92}, "emptiest_Ir_site_before_it_was_emptied": {"height_A": 1.84, "neighbours_A": {"Ir": [2.62, 2.69, 2.69, 2.74, 2.74, 2.74, 2.75, 2.77, 2.77, 2.8, 2.8]}, "next_atom_beyond_those_A": 3.74, "Voronoi_volume_A3": 15.5}, "nearest_atom_to_that_site_now_A": 2.49, "In_to_that_A": 3.92, "over_the_lowest_form_eV": {"r²SCAN": 2.03}}], "lowest_form_over_the_lowest_state_of_In_here_eV": {"r²SCAN": 0.42, "PBEsol": 0.43, "RPBE": 0.32}, "main_hops": [{"hop": 1, "between_forms": ["B", "C"], "atoms_that_move_A": [["In", 1.75]], "In_at_the_top": {"height_A": 0.5, "neighbours_A": {"Ir": [2.61, 2.63, 2.71, 2.78, 2.87, 2.97, 3.04, 3.22]}, "next_atom_beyond_those_A": 3.48, "Voronoi_volume_A3": 21.2, "Bader_charge_e": 0.98}, "top_over_its_two_ends_eV": {"r²SCAN": [0.26, 0.07]}, "top_over_the_lowest_form_eV": {"r²SCAN": 1.3}}, {"hop": 2, "between_forms": ["C", "D"], "atoms_that_move_A": [["Ir", 2.76]], "Ir_at_the_top": {"height_A": 0.7, "neighbours_A": {"Ir": [2.36, 2.42, 2.48]}, "next_atom_beyond_those_A": 2.86, "Voronoi_volume_A3": 19.3, "Bader_charge_e": -0.04}, "top_over_its_two_ends_eV": {"r²SCAN": [1.35, 1.22]}, "top_over_the_lowest_form_eV": {"r²SCAN": 2.58}}, {"hop": 3, "between_forms": ["D", "F"], "atoms_that_move_A": [["Ir", 2.72]], "Ir_at_the_top": {"height_A": 1.11, "neighbours_A": {"Ir": [2.44, 2.57, 2.62, 2.64, 2.83, 2.91, 3.06], "In": [3.0]}, "next_atom_beyond_those_A": 3.32, "Voronoi_volume_A3": 18.4, "Bader_charge_e": -0.04}, "top_over_its_two_ends_eV": {"r²SCAN": [1.26, 0.79]}, "top_over_the_lowest_form_eV": {"r²SCAN": 2.62}}, {"hop": 4, "between_forms": ["A", "G"], "atoms_that_move_A": [["Ir", 2.73], ["In", 1.11]], "In_at_the_top": {"height_A": 1.07, "neighbours_A": {"Ir": [2.5, 2.67, 2.73, 2.75, 2.8, 2.8, 2.84, 2.9, 2.92, 2.98]}, "next_atom_beyond_those_A": 3.71, "Voronoi_volume_A3": 16.9, "Bader_charge_e": 0.93}, "top_over_its_two_ends_eV": {"r²SCAN": [2.62, 0.59]}, "top_over_the_lowest_form_eV": {"r²SCAN": 2.62}}, {"hop": 5, "between_forms": ["one that isn't listed", "one that isn't listed"], "atoms_that_move_A": [["Ir", 2.33]], "Ir_at_the_top": {"height_A": 1.07, "neighbours_A": {"Ir": [2.53, 2.53, 2.59, 2.59, 2.6], "In": [2.86]}, "next_atom_beyond_those_A": 3.33, "Voronoi_volume_A3": 18.3, "Bader_charge_e": -0.07}, "top_over_the_lowest_form_eV": {"r²SCAN": 2.8}}, {"hop": 6, "between_forms": ["E", "G"], "atoms_that_move_A": [["Ir", 2.74]], "Ir_at_the_top": {"height_A": 1.13, "neighbours_A": {"Ir": [2.45, 2.54, 2.58, 2.59, 2.78, 2.85]}, "next_atom_beyond_those_A": 3.16, "Voronoi_volume_A3": 18.7, "Bader_charge_e": 0.04}, "top_over_its_two_ends_eV": {"r²SCAN": [1.26, 0.85]}, "top_over_the_lowest_form_eV": {"r²SCAN": 2.88}}], "lowest_route_along_[001]": {"hops_in_a_repeat": 8, "repeat_A": {"[001]": 3.85, "[1-20]": 0.0}, "highest_hop": 3, "migration_barrier_eV": {"r²SCAN": 2.62, "PBEsol": 2.87, "RPBE": 2.5}}, "lowest_route_along_[1-20]": {"hops_in_a_repeat": 14, "repeat_A": {"[001]": 1.92, "[1-20]": 4.3}, "highest_hop": 6, "migration_barrier_eV": {"r²SCAN": 2.88, "PBEsol": 3.03, "RPBE": 2.77}}}, {"defect": "In as an interstitial, or on a site beside an interstitial Ir atom", "searched": {"PET-MAD": {"starts": 156, "forms": 53, "paths": 799}, "r²SCAN": {"forms": 6, "paths": 5}}, "forms": [{"form": "A", "In": {"height_A": 0.03, "neighbours_A": {"Ir": [2.84, 2.84, 2.85, 2.87, 2.88, 2.89, 2.89, 2.9, 2.91, 2.92, 3.01, 3.03]}, "next_atom_beyond_those_A": 3.7, "Voronoi_volume_A3": 18.0, "from_the_nearest_Ir_site_A": 0.03, "Bader_charge_e": 1.02}, "Ir_atom_farthest_off_a_site": {"height_A": 0.04, "neighbours_A": {"Ir": [2.4, 2.4, 2.52, 2.52, 2.52, 2.53, 2.63, 2.71, 2.72]}, "next_atom_beyond_those_A": 3.23, "Voronoi_volume_A3": 13.1, "from_the_nearest_Ir_site_A": 2.11}, "In_to_that_A": 4.65, "host_atoms_well_off_their_sites": 1, "over_the_lowest_form_eV": {"r²SCAN": 0.0}}, {"form": "B", "In": {"height_A": 0.03, "neighbours_A": {"Ir": [2.67, 2.72, 2.73, 2.85, 2.85, 2.85, 2.85, 3.04, 3.05, 3.08, 3.08, 3.11, 3.11]}, "next_atom_beyond_those_A": 3.83, "Voronoi_volume_A3": 17.3, "from_the_nearest_Ir_site_A": 0.2, "Bader_charge_e": 1.01}, "Ir_atom_farthest_off_a_site": {"height_A": 0.04, "neighbours_A": {"Ir": [2.41, 2.42, 2.53, 2.53, 2.53, 2.53, 2.75, 2.75], "In": [2.67]}, "next_atom_beyond_those_A": 3.22, "Voronoi_volume_A3": 13.3, "from_the_nearest_Ir_site_A": 2.13}, "In_to_that_A": 2.67, "host_atoms_well_off_their_sites": 1, "over_the_lowest_form_eV": {"r²SCAN": 0.05}}, {"form": "C", "In": {"height_A": 0.04, "neighbours_A": {"Ir": [2.78, 2.79, 2.81, 2.86, 2.89, 2.91, 2.95, 2.95, 2.97, 2.98, 3.06, 3.08, 3.1]}, "next_atom_beyond_those_A": 3.74, "Voronoi_volume_A3": 17.9, "from_the_nearest_Ir_site_A": 0.13, "Bader_charge_e": 1.03}, "Ir_atom_farthest_off_a_site": {"height_A": 0.09, "neighbours_A": {"Ir": [2.4, 2.42, 2.53, 2.54, 2.55, 2.55, 2.61, 2.76], "In": [2.79]}, "next_atom_beyond_those_A": 3.12, "Voronoi_volume_A3": 13.3, "from_the_nearest_Ir_site_A": 2.1}, "In_to_that_A": 2.79, "host_atoms_well_off_their_sites": 1, "over_the_lowest_form_eV": {"r²SCAN": 0.08}}, {"form": "D", "In": {"height_A": 1.2, "neighbours_A": {"Ir": [2.54, 2.55, 2.59, 2.62, 2.73, 2.76, 2.84, 2.91, 2.92, 3.14]}, "next_atom_beyond_those_A": 3.29, "Voronoi_volume_A3": 16.0, "from_the_nearest_Ir_site_A": 0.36, "Bader_charge_e": 0.95}, "Ir_atom_farthest_off_a_site": {"height_A": 0.16, "neighbours_A": {"Ir": [2.37, 2.44, 2.52, 2.57, 2.59, 2.62, 2.79, 2.84, 3.0], "In": [2.59]}, "next_atom_beyond_those_A": 3.42, "Voronoi_volume_A3": 13.5, "from_the_nearest_Ir_site_A": 2.05}, "In_to_that_A": 2.59, "host_atoms_well_off_their_sites": 1, "over_the_lowest_form_eV": {"r²SCAN": 0.69}}, {"form": "E", "In": {"height_A": 0.05, "neighbours_A": {"Ir": [2.44, 2.45, 2.58, 2.58, 2.58, 2.58, 2.69, 2.8, 2.8]}, "next_atom_beyond_those_A": 3.19, "Voronoi_volume_A3": 13.9, "from_the_nearest_Ir_site_A": 2.1, "Bader_charge_e": 0.82}, "over_the_lowest_form_eV": {"r²SCAN": 1.4}}], "lowest_form_over_the_lowest_state_of_In_here_eV": {"r²SCAN": 1.92, "PBEsol": 1.92, "RPBE": 1.7}, "main_hops": [{"hop": 1, "between_forms": ["one that isn't listed", "D"], "atoms_that_move_A": [["Ir", 1.84], ["Ir", 1.13]], "Ir_at_the_top": {"height_A": 0.02, "neighbours_A": {"Ir": [2.36, 2.36, 2.52, 2.59, 2.66, 2.7, 2.77], "In": [2.8]}, "next_atom_beyond_those_A": 2.97, "Voronoi_volume_A3": 14.0, "Bader_charge_e": -0.15}, "top_over_the_lowest_form_eV": {"r²SCAN": 1.88}}, {"hop": 2, "between_forms": ["E", "D"], "atoms_that_move_A": [["Ir", 2.18], ["In", 2.07]], "In_at_the_top": {"height_A": 0.36, "neighbours_A": {"Ir": [2.45, 2.54, 2.59, 2.63, 2.64, 2.65, 2.78, 2.83, 2.86, 3.13]}, "next_atom_beyond_those_A": 3.48, "Voronoi_volume_A3": 14.9, "Bader_charge_e": 0.89}, "top_over_its_two_ends_eV": {"r²SCAN": [0.56, 1.26]}, "top_over_the_lowest_form_eV": {"r²SCAN": 1.95}}, {"hop": 3, "between_forms": ["C", "E"], "atoms_that_move_A": [["Ir", 2.54], ["In", 2.43]], "In_at_the_top": {"height_A": 0.04, "neighbours_A": {"Ir": [2.49, 2.49, 2.5, 2.58, 2.58, 2.88, 2.88, 2.88, 2.9]}, "next_atom_beyond_those_A": 3.47, "Voronoi_volume_A3": 15.8, "Bader_charge_e": 0.96}, "top_over_its_two_ends_eV": {"r²SCAN": [2.56, 1.24]}, "top_over_the_lowest_form_eV": {"r²SCAN": 2.64}}], "lowest_route_along_[001]": {"hops_in_a_repeat": 4, "repeat_A": {"[001]": 3.85, "[1-20]": 0.0}, "highest_hop": 2, "migration_barrier_eV": {"r²SCAN": 1.95, "PBEsol": 1.94, "RPBE": 1.91}}, "lowest_route_along_[1-20]": {"hops_in_a_repeat": 2, "repeat_A": {"[001]": 1.92, "[1-20]": 4.3}, "highest_hop": 3, "migration_barrier_eV": {"r²SCAN": 2.64, "PBEsol": 2.7, "RPBE": 2.51}}}], "result": {"in the perfect crystal": {"carried_in_r²SCAN_by": "In in place of Ir, with one Ir vacancy", "activation_energy_eV": {"r²SCAN": 3.94, "PBEsol": 4.28, "RPBE": 3.67}}, "along [001]": {"carried_in_r²SCAN_by": "In in place of Ir, with one Ir vacancy", "activation_energy_eV": {"r²SCAN": 3.04, "PBEsol": 3.31, "RPBE": 2.82}}, "along [1-20]": {"carried_in_r²SCAN_by": "In in place of Ir, with one Ir vacancy", "activation_energy_eV": {"r²SCAN": 3.3, "PBEsol": 3.46, "RPBE": 3.09}}, "segregation_energy_eV_negative_if_bound": {"r²SCAN": -1.12, "PBEsol": -1.18, "RPBE": -1.14}, "easiest_top_over_the_lowest_state_in_the_perfect_crystal_eV": {"r²SCAN": 1.92, "PBEsol": 2.12, "RPBE": 1.68}, "easiest_direction_less_the_perfect_crystal_eV": {"r²SCAN": -0.9, "PBEsol": -0.97, "RPBE": -0.85}, "agreement": "The methods agree on the sign. In r²SCAN, PBEsol and RPBE the activation energy is lower along the boundary. They span 0.12 eV, or 12% of the largest.", "with_the_segregation_energy_counted": {"about": "That difference plus the segregation energy is the change in the activation energy of the flux of In, while it's dilute and in equilibrium with the perfect crystal. A strongly bound one soon fills its sites, and then gains less.", "easiest_direction_less_the_perfect_crystal_eV": {"r²SCAN": -2.02, "PBEsol": -2.15, "RPBE": -1.99}, "agreement": "The methods agree on the sign. In r²SCAN, PBEsol and RPBE that flux has a lower activation energy along the boundary. They span 0.16 eV, or 7% of the largest."}, "log10_rates": {"about": "The common logarithm of (kT/h) exp(−E/kT), per second, with that activation energy as E. The prefactor is assumed, and entropies and correlation are left out, so it may be off by a few powers of ten.", "at_100_C": {"easiest direction": {"r²SCAN": -28.2, "PBEsol": -31.8, "RPBE": -25.2, "spread": 6.6}, "perfect crystal": {"r²SCAN": -40.3, "PBEsol": -44.9, "RPBE": -36.7, "spread": 8.2}}, "at_400_C": {"easiest direction": {"r²SCAN": -9.6, "PBEsol": -11.6, "RPBE": -8.0, "spread": 3.6}, "perfect crystal": {"r²SCAN": -16.4, "PBEsol": -18.9, "RPBE": -14.3, "spread": 4.6}}}}, "structures": {"of": "In in place of Ir, with one Ir vacancy, at the boundary, relaxed in r²SCAN", "cell_A": [[9.6125, 4.2988, 0.0], [0.0, 8.5976, 0.0], [0.0, 0.0, 26.6006]], "boundary_at_z_A": 13.3, "symbols": "Ir Ir Ir Ir Ir Ir Ir Ir Ir Ir Ir Ir Ir Ir Ir Ir Ir Ir Ir Ir Ir Ir Ir Ir Ir Ir Ir Ir Ir Ir Ir Ir Ir Ir Ir Ir Ir Ir Ir Ir Ir Ir Ir Ir Ir Ir Ir Ir Ir Ir Ir Ir Ir Ir Ir Ir Ir Ir Ir Ir Ir Ir Ir Ir Ir Ir Ir Ir Ir Ir Ir Ir Ir Ir Ir Ir Ir Ir Ir Ir Ir Ir Ir Ir Ir Ir Ir Ir Ir Ir Ir Ir Ir Ir Ir Ir Ir Ir Ir Ir Ir Ir Ir Ir Ir Ir Ir Ir Ir Ir Ir Ir Ir Ir Ir Ir Ir Ir Ir Ir Ir Ir Ir Ir Ir Ir Ir Ir Ir Ir Ir Ir Ir Ir Ir Ir Ir Ir Ir Ir Ir Ir Ir Ir Ir Ir Ir Ir In", "lowest_form_A": [[3.84, 0.48, 1.17], [3.84, 3.02, 1.84], [3.84, 3.0, 24.7], [3.84, 0.45, 25.37], [1.92, 2.21, 26.58], [5.77, 4.78, 1.17], [5.77, 7.32, 1.84], [5.77, 7.3, 24.7], [5.77, 4.75, 25.37], [3.84, 6.51, 26.58], [7.69, 9.08, 1.17], [7.69, 11.62, 1.84], [7.69, 11.59, 24.7], [7.69, 9.05, 25.37], [5.77, 10.81, 26.58], [9.61, 4.78, 1.17], [9.61, 7.32, 1.84], [9.61, 7.3, 24.7], [9.61, 4.75, 25.37], [7.69, 6.51, 26.58], [11.54, 9.08, 1.17], [11.54, 11.62, 1.84], [11.54, 11.59, 24.7], [11.54, 9.05, 25.37], [9.61, 10.81, 26.58], [1.92, 1.3, 2.76], [1.92, 3.86, 3.65], [3.84, 2.16, 4.46], [1.92, 0.44, 5.34], [1.92, 3.02, 6.26], [3.84, 1.31, 7.02], [3.84, 3.89, 7.95], [1.92, 2.19, 8.84], [3.84, 0.47, 9.61], [3.8, 3.03, 10.58], [1.92, 1.3, 11.39], [3.95, 2.03, 13.28], [1.92, 1.29, 15.15], [3.8, 3.02, 15.96], [3.84, 0.46, 16.93], [1.92, 2.17, 17.7], [3.84, 3.87, 18.6], [3.84, 1.29, 19.51], [1.92, 3.0, 20.28], [1.92, 0.41, 21.2], [3.84, 2.14, 22.08], [1.92, 3.83, 22.89], [1.92, 1.27, 23.78], [3.84, 5.6, 2.76], [3.84, 8.16, 3.65], [5.77, 6.46, 4.46], [3.85, 4.73, 5.34], [3.85, 7.31, 6.24], [5.78, 5.61, 7.04], [5.76, 8.19, 7.92], [3.84, 6.46, 8.81], [5.76, 4.76, 9.61], [5.77, 7.33, 10.49], [3.87, 5.6, 11.4], [3.87, 8.15, 12.06], [5.79, 6.39, 13.27], [3.87, 8.14, 14.48], [3.87, 5.59, 15.14], [5.77, 7.31, 16.05], [5.77, 4.74, 16.93], [3.84, 6.44, 17.73], [5.76, 8.17, 18.62], [5.78, 5.59, 19.5], [3.85, 7.29, 20.3], [3.85, 4.71, 21.2], [5.77, 6.43, 22.08], [3.84, 8.13, 22.89], [3.84, 5.57, 23.78], [5.77, 9.9, 2.75], [5.77, 12.46, 3.65], [7.69, 10.76, 4.46], [5.76, 9.03, 5.34], [5.76, 11.62, 6.24], [7.68, 9.91, 7.04], [7.69, 12.49, 7.92], [5.76, 10.77, 8.79], [7.69, 9.06, 9.61], [7.68, 11.63, 10.49], [5.78, 9.9, 11.39], [5.76, 12.44, 12.07], [7.67, 10.69, 13.27], [5.76, 12.42, 14.47], [5.78, 9.89, 15.15], [7.69, 11.61, 16.05], [7.69, 9.04, 16.93], [5.76, 10.75, 17.75], [7.69, 12.47, 18.62], [7.68, 9.89, 19.5], [5.76, 11.6, 20.3], [5.76, 9.01, 21.2], [7.69, 10.73, 22.08], [5.77, 12.44, 22.89], [5.77, 9.88, 23.79], [7.69, 5.6, 2.75], [7.69, 8.16, 3.65], [9.61, 6.46, 4.46], [7.69, 4.73, 5.34], [7.7, 7.32, 6.24], [9.62, 5.61, 7.02], [9.62, 8.19, 7.95], [7.7, 6.47, 8.79], [9.62, 4.77, 9.61], [9.66, 7.33, 10.57], [7.68, 5.6, 11.39], [7.7, 8.14, 12.07], [9.5, 6.33, 13.28], [7.7, 8.12, 14.47], [7.68, 5.59, 15.15], [9.66, 7.32, 15.96], [9.62, 4.75, 16.93], [7.7, 6.45, 17.75], [9.62, 8.17, 18.6], [9.62, 5.59, 19.51], [7.7, 7.3, 20.3], [7.69, 4.71, 21.2], [9.61, 6.44, 22.08], [7.69, 8.14, 22.89], [7.69, 5.58, 23.79], [9.61, 9.9, 2.76], [9.61, 12.46, 3.65], [11.54, 10.75, 4.49], [9.61, 9.03, 5.34], [9.61, 11.61, 6.24], [11.54, 9.9, 7.05], [11.54, 12.49, 7.93], [9.62, 10.76, 8.81], [11.54, 9.05, 9.68], [11.53, 11.6, 10.53], [9.59, 9.9, 11.4], [9.59, 12.45, 12.06], [11.54, 10.86, 13.27], [9.59, 12.43, 14.48], [9.59, 9.89, 15.14], [11.54, 11.58, 16.01], [11.54, 9.04, 16.86], [9.62, 10.74, 17.73], [11.54, 12.47, 18.61], [11.54, 9.88, 19.49], [9.61, 11.59, 20.3], [9.61, 9.01, 21.2], [11.54, 10.73, 22.06], [9.61, 12.43, 22.89], [9.61, 9.87, 23.78], [1.92, 3.87, 13.22]], "top_of_the_easiest_route_A": [[3.84, 0.48, 1.17], [3.84, 3.02, 1.84], [3.84, 3.0, 24.7], [3.84, 0.45, 25.37], [1.92, 2.21, 26.58], [5.77, 4.78, 1.17], [5.77, 7.32, 1.84], [5.77, 7.3, 24.7], [5.77, 4.75, 25.37], [3.84, 6.51, 26.58], [7.69, 9.08, 1.17], [7.69, 11.62, 1.84], [7.69, 11.59, 24.7], [7.69, 9.05, 25.37], [5.77, 10.81, 26.58], [9.61, 4.78, 1.17], [9.61, 7.32, 1.84], [9.61, 7.3, 24.7], [9.61, 4.75, 25.37], [7.69, 6.51, 26.58], [11.54, 9.08, 1.17], [11.54, 11.62, 1.84], [11.54, 11.59, 24.7], [11.54, 9.05, 25.37], [9.61, 10.81, 26.58], [1.92, 1.3, 2.75], [1.92, 3.86, 3.66], [3.84, 2.16, 4.46], [1.92, 0.44, 5.34], [1.92, 3.02, 6.23], [3.83, 1.32, 7.06], [3.83, 3.89, 7.92], [1.9, 2.17, 8.81], [3.81, 0.47, 9.66], [3.8, 3.01, 10.52], [3.1, 0.23, 12.19], [1.88, 3.82, 12.04], [3.91, 2.51, 13.19], [1.94, 3.92, 14.46], [3.86, 3.01, 16.04], [3.86, 0.41, 16.86], [1.94, 2.13, 17.74], [3.86, 3.86, 18.63], [3.85, 1.27, 19.49], [1.93, 2.99, 20.32], [1.93, 0.41, 21.2], [3.85, 2.13, 22.08], [1.93, 3.83, 22.88], [1.92, 1.27, 23.79], [3.84, 5.6, 2.75], [3.84, 8.16, 3.65], [5.76, 6.46, 4.46], [3.84, 4.74, 5.33], [3.84, 7.32, 6.24], [5.76, 5.61, 7.01], [5.75, 8.2, 7.93], [3.84, 6.47, 8.81], [5.75, 4.77, 9.59], [5.72, 7.33, 10.55], [3.85, 5.62, 11.37], [5.82, 6.35, 13.27], [3.99, 8.0, 14.31], [3.89, 5.57, 15.14], [5.8, 7.29, 16.05], [5.79, 4.74, 16.95], [3.86, 6.44, 17.73], [5.78, 8.16, 18.62], [5.78, 5.58, 19.53], [3.85, 7.29, 20.3], [3.85, 4.71, 21.21], [5.77, 6.43, 22.09], [3.85, 8.13, 22.89], [3.85, 5.57, 23.79], [5.76, 9.9, 2.76], [5.76, 12.46, 3.65], [7.68, 10.76, 4.46], [5.76, 9.04, 5.33], [5.76, 11.62, 6.25], [7.68, 9.91, 7.02], [7.69, 12.49, 7.92], [5.76, 10.76, 8.81], [7.67, 9.08, 9.6], [7.7, 11.64, 10.52], [5.7, 9.89, 11.42], [5.8, 12.5, 12.05], [7.69, 10.68, 13.27], [5.82, 12.42, 14.49], [5.77, 9.86, 15.09], [7.69, 11.6, 16.08], [7.7, 9.04, 16.93], [5.77, 10.72, 17.74], [7.7, 12.46, 18.63], [7.7, 9.88, 19.52], [5.78, 11.58, 20.29], [5.77, 9.0, 21.2], [7.7, 10.73, 22.08], [5.77, 12.42, 22.89], [5.77, 9.87, 23.78], [7.69, 5.6, 2.75], [7.68, 8.16, 3.65], [9.6, 6.46, 4.46], [7.68, 4.74, 5.33], [7.67, 7.32, 6.24], [9.59, 5.63, 7.03], [9.6, 8.19, 7.91], [7.66, 6.47, 8.79], [9.61, 4.79, 9.6], [9.62, 7.32, 10.51], [7.71, 5.62, 11.39], [7.64, 8.18, 12.05], [9.47, 6.52, 13.18], [7.7, 8.12, 14.47], [7.73, 5.58, 15.15], [9.64, 7.31, 16.04], [9.62, 4.73, 16.93], [7.72, 6.43, 17.76], [9.62, 8.16, 18.62], [9.62, 5.58, 19.51], [7.7, 7.29, 20.3], [7.7, 4.7, 21.21], [9.61, 6.43, 22.08], [7.7, 8.13, 22.89], [7.69, 5.58, 23.79], [9.61, 9.9, 2.75], [9.61, 12.46, 3.65], [11.53, 10.76, 4.46], [9.6, 9.04, 5.33], [9.61, 11.62, 6.24], [11.53, 9.91, 7.02], [11.52, 12.5, 7.93], [9.6, 10.77, 8.78], [11.52, 9.07, 9.61], [11.54, 11.61, 10.47], [9.59, 9.93, 11.39], [9.72, 12.53, 12.04], [11.55, 10.76, 13.22], [9.52, 12.36, 14.45], [9.6, 9.88, 15.12], [11.56, 11.56, 16.0], [11.55, 9.01, 16.94], [9.64, 10.74, 17.74], [11.55, 12.46, 18.59], [11.55, 9.88, 19.53], [9.63, 11.59, 20.3], [9.62, 9.01, 21.21], [11.54, 10.73, 22.08], [9.62, 12.43, 22.89], [9.62, 9.87, 23.79], [1.95, 1.23, 14.77]]}, "run_times": ["search for forms and paths on the learned potential PET-MAD, 22 runs (107 to 151 atoms): 2 to 2,701 s each on 8 vCPUs (AMD EPYC, Intel Xeon).", "search for forms and paths on the learned potential PET-MAD, 2 runs (149 to 151 atoms): 5,484 to 5,691 s each on 16 vCPUs (AMD EPYC).", "force constants on the learned potential PET-MAD, from which DFT's optimiser starts, 18 runs (149 to 151 atoms): 51 to 216 s each on 8 vCPUs (AMD EPYC, Intel Xeon).", "r²SCAN relaxations of forms, paths and saddles in the DFT code, 24 runs (149 to 151 atoms): 14 to 172 s each on one H100.", "r²SCAN single point, with a search for lower electronic states, in the DFT code, 27 runs (107 to 151 atoms): 40 to 105 s each on one H100.", "PBEsol stresses of the perfect crystal, for its lattice, in the DFT code (1 atoms): 5 s on 16 vCPUs (AMD EPYC).", "PBEsol single point, with a search for lower electronic states, in the DFT code, 9 runs (149 to 151 atoms): 23 to 39 s each on one H100.", "RPBE stresses of the perfect crystal, for its lattice, in the DFT code (1 atoms): 5 s on 16 vCPUs (AMD EPYC).", "RPBE single point, with a search for lower electronic states, in the DFT code, 9 runs (149 to 151 atoms): 24 to 55 s each on one H100.", "r²SCAN single point, with a search for lower electronic states, in the DFT code, 2 runs (108 to 150 atoms): 49 to 64 s each on one H200.", "PBEsol single point, with a search for lower electronic states, in the DFT code (150 atoms): 23 s on one H200.", "RPBE single point, with a search for lower electronic states, in the DFT code (150 atoms): 28 s on one H200.", "r²SCAN relaxations of forms, paths and saddles in the DFT code, 5 runs (107 to 108 atoms): 326 to 995 s each on 8 vCPUs (AMD EPYC 9755).", "PBEsol single point, with a search for lower electronic states, in the DFT code, 4 runs (107 to 108 atoms): 182 to 271 s each on 8 vCPUs (AMD EPYC, AMD EPYC 9755).", "RPBE single point, with a search for lower electronic states, in the DFT code, 4 runs (107 to 108 atoms): 258 to 428 s each on 8 vCPUs (AMD EPYC, AMD EPYC 9755)."]}